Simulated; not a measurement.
{"material": "amorphous Si₅₇Y₃₃Ta₁₀ oxide", "family": "silicate, aluminate and oxynitride glasses", "design": {"Al": 0, "Mg": 0, "Sr": 0, "La": 0, "Y": 33, "Sc": 0, "Ta": 10, "Ti": 0, "nitrogen": 0}, "nominal_atomic_percent": {"Si": 19.76, "Y": 11.44, "Ta": 3.47, "O": 65.34}, "method": "One small cell of this glass, which a learned potential quenched from the melt. r²SCAN in the DFT code relaxed the atoms without spin, in a cell whose volume the potential had set, and HSE06 was run on the result. A gap lies between a cell's highest filled and lowest empty levels at Γ, so tail and defect states count. The formation energy is from the elements' crystals and O₂ and N₂ molecules, with no correction. The quench is many orders of magnitude faster than any real melt's, and the glass has no hydrogen or pores, so a deposited film may be denser or lighter. This composition may crystallise or unmix when it is really melted.", "check_against_measurements": "None of these values has been checked against measurements.", "atoms_in_the_cell": {"O": 53, "Si": 16, "Ta": 3, "Y": 9}, "shows_crystalline_order": false, "formation_energy_ev_per_atom": -3.204, "r2scan_gap_ev": 4.622, "hse06_gap_ev": 5.825, "relaxation": {"converged": true, "steps": 9, "energy_change_ev": -0.162, "largest_force_left_ev_per_angstrom": 0.061}, "structure_from_the_learned_potential": {"cubic_cell_side_angstrom": 10.461, "positions_angstrom": {"O": [[1.531, 7.164, 7.358], [8.407, 4.157, 4.708], [0.146, 7.793, 0.223], [7.889, 0.253, 3.417], [4.257, 3.034, 3.54], [2.395, 5.823, 0.066], [4.821, 4.594, 1.429], [3.544, 5.505, 3.598], [0.103, 1.075, 5.528], [6.552, 7.111, 0.665], [9.409, 7.829, 7.383], [6.058, 4.893, 3.741], [7.102, 2.732, 2.757], [2.99, 8.05, 9.613], [0.362, 4.473, 9.196], [9.601, 2.296, 2.879], [6.515, 1.416, 9.499], [8.371, 9.651, 5.684], [4.781, 0.508, 4.017], [9.063, 3.988, 7.279], [5.625, 9.657, 0.793], [10.429, 6.076, 5.508], [1.612, 7.044, 2.821], [4.443, 6.21, 6.274], [1.324, 9.603, 8.241], [0.038, 10.348, 2.947], [6.751, 4.889, 6.577], [1.926, 9.415, 1.286], [0.312, 8.689, 5.405], [8.305, 8.896, 0.563], [7.342, 2.211, 6.099], [3.129, 1.965, 5.694], [3.822, 7.629, 1.912], [8.393, 5.111, 2.412], [9.128, 7.746, 3.125], [3.657, 8.655, 7.187], [9.01, 0.534, 9.008], [2.942, 1.911, 8.417], [0.301, 5.084, 1.279], [1.143, 3.481, 4.083], [0.956, 1.188, 10.151], [5.494, 5.78, 8.568], [5.962, 8.397, 6.075], [2.278, 3.329, 0.166], [3.604, 0.965, 0.23], [8.555, 3.144, 9.698], [4.423, 3.685, 7.175], [8.401, 1.169, 0.929], [6.486, 8.719, 9.035], [3.664, 7.997, 4.549], [2.45, 1.119, 3.304], [8.483, 5.766, 9.234], [5.003, 0.973, 7.116]], "Si": [[3.888, 2.15, 7.123], [4.457, 7.825, 6.005], [4.658, 4.48, 2.999], [8.06, 1.597, 9.795], [8.201, 1.563, 2.498], [3.7, 1.706, 4.2], [2.325, 8.369, 8.123], [2.395, 1.825, 9.993], [7.879, 3.703, 6.207], [5.207, 5.075, 7.146], [3.179, 7.034, 3.327], [1.273, 4.599, 0.087], [6.765, 8.671, 0.215], [0.187, 7.345, 6.417], [9.225, 4.365, 8.86], [7.46, 4.227, 3.348]], "Ta": [[9.395, 9.277, 4.075], [1.855, 7.606, 0.852], [0.653, 1.72, 3.902]], "Y": [[9.981, 10.222, 7.22], [8.78, 6.641, 0.905], [4.683, 6.155, 0.077], [4.991, 0.034, 9.147], [10.436, 5.228, 3.576], [7.363, 7.189, 7.713], [6.479, 0.293, 5.475], [10.236, 10.105, 0.491], [3.872, 10.109, 2.008]]}}, "structure_relaxed_by_dft": {"cubic_cell_side_angstrom": 10.461, "positions_angstrom": {"O": [[1.503, 7.144, 7.347], [8.407, 4.162, 4.724], [0.139, 7.774, 0.225], [7.917, 0.313, 3.46], [4.212, 3.002, 3.539], [2.393, 5.823, 0.056], [4.858, 4.566, 1.444], [3.518, 5.476, 3.564], [0.03, 1.017, 5.428], [6.542, 7.106, 0.587], [9.414, 7.847, 7.375], [6.026, 4.86, 3.791], [7.114, 2.758, 2.764], [2.961, 8.041, 9.603], [0.386, 4.481, 9.191], [9.611, 2.375, 2.865], [6.538, 1.505, 9.514], [8.356, 9.652, 5.711], [4.801, 0.503, 4.022], [9.071, 3.973, 7.287], [5.628, 9.647, 0.78], [10.393, 6.096, 5.473], [1.6, 7.026, 2.812], [4.414, 6.147, 6.212], [1.31, 9.596, 8.228], [0.007, 10.388, 2.851], [6.762, 4.912, 6.6], [1.936, 9.419, 1.243], [0.317, 8.704, 5.4], [8.308, 8.877, 0.533], [7.32, 2.239, 6.112], [3.129, 1.937, 5.724], [3.829, 7.61, 1.9], [8.364, 5.157, 2.451], [9.081, 7.853, 3.162], [3.622, 8.6, 7.16], [9.009, 0.552, 9.021], [3.057, 1.851, 8.487], [0.284, 5.08, 1.281], [1.158, 3.435, 4.124], [0.979, 1.212, 10.174], [5.461, 5.842, 8.527], [5.936, 8.333, 6.061], [2.286, 3.342, 0.196], [3.616, 0.983, 0.321], [8.61, 3.16, 9.727], [4.475, 3.65, 7.197], [8.395, 1.17, 0.948], [6.498, 8.793, 9.0], [3.643, 7.965, 4.531], [2.448, 1.055, 3.338], [8.497, 5.77, 9.228], [5.039, 0.95, 7.106]], "Si": [[3.927, 2.123, 7.133], [4.428, 7.771, 5.993], [4.65, 4.449, 3.01], [8.085, 1.629, 9.821], [8.22, 1.6, 2.509], [3.691, 1.67, 4.223], [2.3, 8.345, 8.112], [2.42, 1.834, 10.052], [7.877, 3.717, 6.223], [5.206, 5.074, 7.135], [3.173, 7.008, 3.298], [1.274, 4.611, 0.095], [6.766, 8.67, 0.17], [0.175, 7.347, 6.397], [9.25, 4.373, 8.861], [7.452, 4.242, 3.376]], "Ta": [[9.426, 9.352, 4.094], [1.836, 7.61, 0.846], [0.646, 1.703, 3.86]], "Y": [[9.974, 10.229, 7.219], [8.751, 6.633, 0.899], [4.662, 6.111, 0.066], [5.013, 0.141, 9.19], [10.44, 5.16, 3.577], [7.357, 7.228, 7.688], [6.523, 0.304, 5.473], [10.248, 10.108, 0.472], [3.89, 10.07, 2.027]]}}, "run_times": ["a learned potential's quench at 7 K/ps in LAMMPS, 4 melts to a run, 4 runs (401 atoms): 2,753 to 4,536 s each on 4 vCPUs (AMD EPYC).", "a learned potential's quench of 6 small cells in LAMMPS (81 atoms): 257 s on 4 vCPUs (AMD EPYC).", "r²SCAN relaxation, 6 runs (80 to 81 atoms): 31 to 97 s each on 16 vCPUs (Intel Xeon).", "r²SCAN single point, 6 runs (80 to 81 atoms): 8 to 16 s each on 16 vCPUs (Intel Xeon).", "HSE06 single point, 6 runs (80 to 81 atoms): 18 to 38 s each on 16 vCPUs (Intel Xeon)."]}